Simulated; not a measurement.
{"title": "Ordered monolayers of R–SO₃H (R = octyl) on bare Ru(0001)", "method": "Plane-wave PAW DFT in VASP 6.6.1, at 0 K with no vibrations. rev-vdW-DF2 relaxed the structures, and r²SCAN+rVV10, optB88-vdW and BEEF-vdW are single points on those. The three vdW-DFs use VASP's recommended PAW datasets at 500 eV, and r²SCAN+rVV10 harder ones at 600 eV. The single points have real-space projectors, a dipole correction and on a metal a finer mesh of k-points than the relaxations. Smearing is Gaussian, of 0.15 eV on a metal and otherwise 0.03, and energies are extrapolated to none. At each density, rigid molecules with extended chains were packed from random starts, the learned potential PET-MAD-S with D3 relaxed and varied the best of those, and DFT relaxed the lowest few. The free molecule is the lowest of up to four conformers, with its chain extended.", "known_errors": "This kind of calculation missed our marks against measured monolayers, each of which was compared at its measured density, or else at the one with the lowest energy per molecule. For 33 layers the change of work function was off by 0.5 to 0.6 eV (69 to 87%, by the functional), mostly too negative, which is about as poor as guessing one value. Only 8 of those were measured from a clean face, and there rev-vdW-DF2 was off by 0.4 eV (56%). The tilts of 22 were off by 23° (109%), mostly too large. The thicknesses of 13 were off by 18%, and the densities of 18 by 19%, both mostly too small. The energies are unchecked. A second, harder search of 55 random layers found a packing over 0.1 eV lower for 3 of them, by up to 0.3 eV (16%). It moved their changes of work function, which depend strongly on the packing, by about 0.14 eV (12%) on average, and by up to 1.6 eV. Finer k-points moved 16 layers' energies by at most 0.02 eV (0.3% on average). The layer is a perfect crystal with at most three molecules in its cell, on a flat face. So small a cell can space the heads unevenly, which overstates a layer's crowding. A real layer has disordered chains, domains and pinholes, and may rebuild the face, as thiolates do on Cu, Ag and Au by binding adatoms. The search started from the stated form of the head, with acidic protons free to move, so another form may be lower. No barrier to forming the layer, or to its falling apart, was calculated. The energies leave out the entropy that a gas loses on binding, and any solvent, so they don't by themselves say which density forms. ", "face": {"name": "bare Ru(0001)", "made": "The slab was cut from the bulk crystal, with 4 atomic layers. The lowest 2 are held at the bulk's places. It keeps the lattice constants of r²SCAN+rVV10, and was relaxed again in each layer's own cell."}, "molecule": {"formula": "C₈H₁₈O₃S", "smiles": "OS(=O)(=O)CCCCCCCC", "R": "octyl"}, "equation": "R–SO₃H → RSO₃* + ½ H₂", "notation": "* marks what is on the face, and a negative energy is downhill from the clean face and the gas. A tilt is from the face's normal, and the thickness runs from the clean face's highest atom to each molecule's highest, both other than H, and is averaged over the cell's molecules. The change of work function is that of the vacuum level over the face, against that under the slab.", "layers": [{"molecules_per_nm²": 4.54, "area_per_molecule_Å²": 22.0, "molecules_in_the_cell": 2, "k_points": "5×9", "energy_of_the_equation_per_molecule_eV": {"rev-vdW-DF2": -2.4, "r²SCAN+rVV10": -2.75, "optB88-vdW": -2.74, "BEEF-vdW": -1.78}, "energy_per_area_in_rev-vdW-DF2_eV_per_nm²": -10.9, "change_of_work_function_eV": {"rev-vdW-DF2": -3.04, "r²SCAN+rVV10": -3.02, "optB88-vdW": -2.98, "BEEF-vdW": -2.81}, "work_function_of_the_clean_slab_eV": {"rev-vdW-DF2": 5.34, "r²SCAN+rVV10": 5.16, "optB88-vdW": 5.32, "BEEF-vdW": 5.23}, "tilt_of_each_tail_degrees": [39, 35], "thickness_Å": 11.2, "gauche_bonds_within_the_cell's_tails": 0, "each_molecule's_bonds_to_the_face_Å": ["O–Ru 2.17, O–Ru 2.21, O–Ru 2.22", "O–Ru 2.21, O–Ru 2.22, O–Ru 2.23"], "packings_relaxed_with_the_potential": 80, "DFT's_other_packings_above_it_eV_per_molecule": [0.04, 0.14]}, {"molecules_per_nm²": 3.97, "area_per_molecule_Å²": 25.2, "molecules_in_the_cell": 1, "k_points": "8×9", "energy_of_the_equation_per_molecule_eV": {"rev-vdW-DF2": -2.35, "r²SCAN+rVV10": -2.68, "optB88-vdW": -2.69, "BEEF-vdW": -1.85}, "energy_per_area_in_rev-vdW-DF2_eV_per_nm²": -9.3, "change_of_work_function_eV": {"rev-vdW-DF2": -2.91, "r²SCAN+rVV10": -2.91, "optB88-vdW": -2.85, "BEEF-vdW": -2.67}, "work_function_of_the_clean_slab_eV": {"rev-vdW-DF2": 5.35, "r²SCAN+rVV10": 5.17, "optB88-vdW": 5.32, "BEEF-vdW": 5.23}, "tilt_of_each_tail_degrees": [45], "thickness_Å": 10.4, "gauche_bonds_within_the_cell's_tails": 0, "each_molecule's_bonds_to_the_face_Å": ["O–Ru 2.19, O–Ru 2.21, O–Ru 2.26"], "packings_relaxed_with_the_potential": 76, "DFT's_other_packings_above_it_eV_per_molecule": [0.01, 0.05]}, {"molecules_per_nm²": 3.17, "area_per_molecule_Å²": 31.5, "molecules_in_the_cell": 1, "k_points": "6×9", "energy_of_the_equation_per_molecule_eV": {"rev-vdW-DF2": -2.27, "r²SCAN+rVV10": -2.57, "optB88-vdW": -2.56, "BEEF-vdW": -1.83}, "energy_per_area_in_rev-vdW-DF2_eV_per_nm²": -7.2, "change_of_work_function_eV": {"rev-vdW-DF2": -2.49, "r²SCAN+rVV10": -2.5, "optB88-vdW": -2.45, "BEEF-vdW": -2.29}, "work_function_of_the_clean_slab_eV": {"rev-vdW-DF2": 5.38, "r²SCAN+rVV10": 5.17, "optB88-vdW": 5.32, "BEEF-vdW": 5.23}, "tilt_of_each_tail_degrees": [52], "thickness_Å": 9.5, "gauche_bonds_within_the_cell's_tails": 0, "each_molecule's_bonds_to_the_face_Å": ["O–Ru 2.17, O–Ru 2.19, O–Ru 2.32"], "packings_relaxed_with_the_potential": 80, "DFT's_other_packings_above_it_eV_per_molecule": [0.01, 0.15]}], "between_the_densities": {"molecules_per_nm²_with_the_lowest_energy_per_molecule": {"rev-vdW-DF2": 4.54, "r²SCAN+rVV10": 4.54, "optB88-vdW": 4.54, "BEEF-vdW": 3.97}, "one_density_is_within_0.05_eV_of_the_lowest_in_every_method": false, "energy_of_each_added_molecule_eV": {"from 3.17 to 3.97 per nm²": {"rev-vdW-DF2": -2.7, "r²SCAN+rVV10": -3.1, "optB88-vdW": -3.2, "BEEF-vdW": -1.9}, "from 3.97 to 4.54 per nm²": {"rev-vdW-DF2": -2.7, "r²SCAN+rVV10": -3.2, "optB88-vdW": -3.1, "BEEF-vdW": -1.3}}, "note": "An added molecule's energy is a small difference between two layers, which magnifies their errors several times."}, "structure_of_one_layer": {"molecules_per_nm²": 4.54, "cell_Å": [[-9.44, 2.336, 0.0], [0.0, -4.671, 0.0], [0.0, 0.0, 36.0]], "atoms_Å": ["Ru -6.74 -0.78 1.00 held", "Ru -5.39 -1.56 3.13 held", "Ru -6.74 -0.78 5.28", "Ru -5.41 -1.56 7.34", "Ru -8.09 1.56 1.00 held", "Ru -6.74 0.78 3.13 held", "Ru -8.09 1.55 5.27", "Ru -6.77 0.77 7.34", "Ru -4.05 -0.78 1.00 held", "Ru -2.70 -1.56 3.13 held", "Ru -4.05 -0.78 5.29", "Ru -2.69 -1.56 7.34", "Ru -5.39 -3.11 1.00 held", "Ru -4.05 0.78 3.13 held", "Ru -5.39 -3.12 5.28", "Ru -4.04 0.77 7.34", "Ru -1.35 -0.78 1.00 held", "Ru 0.00 -1.56 3.13 held", "Ru -1.35 -0.78 5.28", "Ru 0.03 -1.57 7.33", "Ru -2.70 -3.11 1.00 held", "Ru -1.35 -3.89 3.13 held", "Ru -2.70 -3.11 5.29", "Ru -1.33 -3.89 7.32", "Ru 0.00 -3.11 1.00 held", "Ru -8.09 -1.56 3.13 held", "Ru 0.01 -3.12 5.27", "Ru -8.09 -1.55 7.29", "O -2.53 -1.48 9.55", "S -1.28 -0.76 9.91", "O -0.04 -1.48 9.54", "O -1.28 0.66 9.48", "C -1.26 -0.64 11.69", "C -0.05 0.14 12.19", "C -0.23 0.55 13.65", "C 0.92 1.39 14.21", "C 0.65 1.85 15.64", "C 1.77 2.70 16.25", "C 1.45 3.17 17.66", "C 2.57 4.00 18.29", "H -2.21 -0.13 11.94", "H -1.30 -1.67 12.08", "H 0.10 1.03 11.55", "H 0.85 -0.49 12.07", "H -0.37 -0.35 14.28", "H -1.17 1.13 13.74", "H 1.09 2.27 13.55", "H 1.85 0.80 14.17", "H 0.48 0.97 16.28", "H -0.29 2.42 15.66", "H 2.71 2.11 16.26", "H 1.97 3.58 15.60", "H 0.52 3.76 17.64", "H 1.23 2.29 18.30", "H 2.29 4.37 19.29", "H 3.48 3.39 18.41", "H 2.83 4.86 17.67", "O -4.21 -3.82 9.57", "S -5.46 -3.13 9.95", "O -5.47 -1.70 9.55", "O -6.70 -3.84 9.54", "C -5.52 -3.11 11.74", "C -4.33 -2.38 12.37", "C -4.56 -2.14 13.87", "C -3.43 -1.36 14.54", "C -3.71 -1.03 16.01", "C -2.60 -0.22 16.68", "C -2.92 0.17 18.12", "C -1.80 0.98 18.78", "H -6.47 -2.60 11.97", "H -5.59 -4.16 12.05", "H -4.19 -1.42 11.84", "H -3.41 -2.96 12.20", "H -4.72 -3.10 14.39", "H -5.50 -1.56 13.99", "H -3.26 -0.42 13.99", "H -2.49 -1.94 14.47", "H -3.89 -1.97 16.58", "H -4.66 -0.46 16.07", "H -1.66 -0.80 16.66", "H -2.41 0.69 16.08", "H -3.85 0.77 18.13", "H -3.13 -0.73 18.72", "H -2.08 1.29 19.80", "H -0.87 0.39 18.85", "H -1.57 1.89 18.20"]}, "run_times": ["rev-vdW-DF2 relaxation of a molecule in VASP, with the learned potential PET-MAD-S choosing the steps, 2 runs (30 atoms): 287 to 395 s each on 32 vCPUs (AMD EPYC).", "single points of a molecule in VASP, in rev-vdW-DF2, optB88-vdW, BEEF-vdW (30 atoms): 355 s on 32 vCPUs (AMD EPYC).", "single points of a molecule in VASP, in r²SCAN+rVV10 (30 atoms): 346 s on 32 vCPUs (AMD EPYC).", "rev-vdW-DF2 relaxation of a molecule in VASP, with the learned potential PET-MAD-S choosing the steps (2 atoms): 160 s on 8 vCPUs (AMD EPYC).", "single points of a molecule in VASP, in rev-vdW-DF2, optB88-vdW, BEEF-vdW (2 atoms): 206 s on 8 vCPUs (AMD EPYC).", "single points of a molecule in VASP, in r²SCAN+rVV10 (2 atoms): 183 s on 8 vCPUs (AMD EPYC).", "search over packings with the learned potential PET-MAD-S and D3 (86 atoms): 547 s on 32 vCPUs (AMD EPYC).", "rev-vdW-DF2 relaxation in VASP, with the learned potential PET-MAD-S choosing the steps, 3 runs (86 atoms): 2,285 to 5,012 s each on 32 vCPUs (AMD EPYC, Intel Xeon).", "rev-vdW-DF2 relaxation in VASP, with the learned potential PET-MAD-S choosing the steps, 13 runs (16 to 49 atoms): 687 to 3,417 s each on 16 vCPUs (AMD EPYC, Intel Xeon).", "single points in VASP, in rev-vdW-DF2, optB88-vdW, BEEF-vdW (86 atoms): 4,274 s on 32 vCPUs (AMD EPYC).", "single points in VASP, in r²SCAN+rVV10, 6 runs (16 to 86 atoms): 2,372 to 6,166 s each on 32 vCPUs (AMD EPYC, Intel Xeon).", "single points in VASP, in rev-vdW-DF2, with spin (86 atoms): 1,674 s on 32 vCPUs (AMD EPYC).", "single points in VASP, in rev-vdW-DF2, optB88-vdW, BEEF-vdW, 7 runs (16 to 49 atoms): 2,338 to 4,227 s each on 16 vCPUs (AMD EPYC, Intel Xeon).", "search over packings with the learned potential PET-MAD-S and D3, 2 runs (45 to 49 atoms): 231 to 355 s each on 16 vCPUs (AMD EPYC).", "single points in VASP, in rev-vdW-DF2, with spin, 2 runs (45 to 49 atoms): 1,155 to 1,747 s each on 16 vCPUs (AMD EPYC)."]}